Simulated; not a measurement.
{"formula": "BaGaO(BO3)", "space_group": "Pccn", "property": "orbital make-up of the electronic states", "method": {"name": "r²SCAN, with Löwdin's projections of the states", "program": "our DFT code", "known_error": "In our tests on 61 crystals, our DFT code and VASP agreed within 0.05 eV on a centre and 1 point on a share nine times in ten, but another choice of orbitals often changes a share by 10 to 60% of itself, and typically moves a centre by 0.1 eV, or by 0.3 for an early metal's d and 0.7 for a metal's p."}, "notes": ["Our DFT code projects the states on free atoms' orbitals, made orthogonal by Löwdin's method, and our own script averages over energy, so counts and shares are approximate.", "A shell's centre is the mean energy of the middle 80% of its filled states, over all its element's atoms, and its marks are the means around their 10% and 90% points. Its count includes its share of the bonds, so a formally empty shell has one too.", "What a shell has below the lowest energy that is counted, as in the 2s bands of N, O and F, is left out, so its count can be short.", "Energies are from the valence-band top, and states are counted down to −12 eV, or −17 for Ba 5p and Ga 4s. A shell may have gaps between its marks, so its centre is a mean and needn't be a level. Weight in a distant band can pull a mark far out, and the centre too.", "The shares of the highest filled and the lowest empty state are means over any states that are degenerate with them. Those within 0.3 eV can differ, since a flatter band nearby can outweigh that state.", "The empty d shell of Ba is projected on for the shares, and not for the counts.", "The d shell of Ba is wide enough to take in part of the neighbours' states, so its weight in the filled states can be too high.", "These states are calculated without spin–orbit coupling, which would split Ba 5p.", "The remaining notes are on the crystal's structure and ground state.", "The gap in r²SCAN is typically 20 to 30% too narrow, by our tests."], "caution": "Some of these results are doubtful; see the notes after them.", "values": {"filled_shells": {"Ba 5p": {"electrons_per_atom": 5.9, "centre_eV": -10.0, "lower_mark_eV": -10.3, "upper_mark_eV": -8.8}, "Ga 4s": {"electrons_per_atom": 0.5, "centre_eV": -5.54, "lower_mark_eV": -6.7, "upper_mark_eV": -2.8}, "Ga 4p": {"electrons_per_atom": 0.8, "centre_eV": -3.28, "lower_mark_eV": -5.7, "upper_mark_eV": -1.2}, "B 2p": {"electrons_per_atom": 1.0, "centre_eV": -3.58, "lower_mark_eV": -5.5, "upper_mark_eV": -2.4}, "O 2p": {"electrons_per_atom": 5.1, "centre_eV": -1.98, "lower_mark_eV": -5.3, "upper_mark_eV": -0.3}}, "shares_within_0.3_eV_of_the_valence_band_top_percent": {"O 2p": 93, "Ba 5d": 2, "Ga 4p": 1, "the rest": 3}, "shares_within_0.3_eV_of_the_conduction_band_bottom_percent": {"Ga 4s": 17, "O 2p": 8, "Ba 5d": 4, "Ga 4p": 2, "B 2p": 1, "the rest": 69}, "shares_of_the_highest_filled_state_percent": {"O 2p": 96, "Ga 4p": 1, "the rest": 2}, "shares_of_the_lowest_empty_state_percent": {"Ga 4s": 16, "O 2p": 6, "Ba 5d": 3, "B 2p": 1, "the rest": 74}}, "structure": {"cell": {"a": 9.36, "b": 15.805, "c": 5.94}, "sites": [["Ba", "8e", 0.1146, 0.1458, 0.1218], ["Ga", "8e", 0.2439, 0.5559, 0.1266], ["B", "8e", 0.0266, 0.6435, 0.8698], ["O", "8e", 0.0848, 0.6211, 0.0764], ["O", "8e", 0.0968, 0.6237, 0.6712], ["O", "8e", 0.1014, 0.1847, 0.6359], ["O", "8e", 0.2238, 0.0105, 0.8779]], "relaxed_in": "r²SCAN", "starting_structure": "a guess, made by putting other elements into another crystal's structure, and relaxing or resizing it with learned potentials"}, "ground_state": {"method": "r²SCAN", "program": "our DFT code", "energy_above_hull_meV_per_atom": 2, "magnetic_order": "none"}, "notes_on_the_results": {"notes": ["The highest energy at which Ba 5p holds most of the states is −9.76 eV, and the next band begins 3.25 eV above that.", "The rest of the states lies in shells that aren't named, such as most elements' outer s, or in no orbital, as between the atoms. At the conduction-band bottom it is so large that the named shells are a poor description. Most metals' empty p shells aren't projected on, so their neighbours' counts and shares take in part of that weight."]}, "run_times": {"this_property": ["Our DFT code, r²SCAN single point with density of states, 2 runs (56 atoms, 45 k-points, 240-point k-mesh for the density of states): 3.4 min each on 16 vCPUs (AMD EPYC).", "Of these, the runs added for the analysis of the shells (methods run: r²SCAN) used 54 vCPU-minutes.", "Of these, the runs added for the analysis of the band edges (methods run: r²SCAN) used 54 vCPU-minutes.", "A calculation may also rest on runs that weren't added for it."]}}